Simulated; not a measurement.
{"property": "how strain changes a point defect's energies", "host": "β-Si3N4", "formula": "Si3N4", "defect": "an interstitial H paired with an interstitial O", "symbol": "H_i–O_i", "method": "Plane-wave PAW DFT, in a supercell of 168 sites with one k-point away from Γ, Gaussian smearing of 0.01 eV and no symmetry, at 0 K and without vibrations, dispersion or spin–orbit coupling. Each charge starts from its own lowest site, structure and spin, which a search of many sites, rebonded shapes and random moves had found in r²SCAN and HSE06, without strain and with an older build. HSE06 relaxed the atoms to 0.005 eV/Å without strain, and to 0.01 at each strain of the series. DD-r²SCAN and r²SCAN each moved the atoms again, without strain. Each method has its own lattice and elastic constants, and its cutoff's middle is 510 eV in HSE06, 570 eV in DD-r²SCAN and 570 eV in r²SCAN. DD-r²SCAN is a dielectric-dependent global hybrid on r²SCAN, whose 24.8% of exact exchange is the inverse of r²SCAN's optical permittivity. Each relaxed cell was searched for lower electronic states. A strained one starts from the unstrained structure and magnetic order, so another form may come lower under strain. Dipoles come from the stress less the perfect supercell's, averaged over the defect's own symmetry. Charged formation energies have Kumagai and Oba's correction, with r²SCAN's static permittivity and its slope in the strain. Their dipoles take the band edge's own slope, in place of the program's estimated offset.", "known_error": "Against measurements, and as a share of their mean size, HSE06 missed the volumes of 12 dopants in Si, Ge, GaAs and diamond by 20% on average, the pressure shifts of 16 levels in Si, Ge, GaAs and InP by 19%, and the traceless dipoles of 6 defects in Si and diamond by 26%, with every clear sign right. Most of those levels' shifts are largely the band's own. No other host was checked, and so no oxide or nitride.", "definitions": "Strain and stress are positive in tension. The conventional cell's a lies along x and its b in the plane of x and y, and tensors are listed as xx, yy, zz, yz, xz and xy. The elastic dipole is minus the formation energy's slope in the strain, with the atoms' chemical potentials fixed. The relaxation volume is that energy's slope in the pressure, where 1 Å³ is 6.24 meV/GPa. It's the crystal's change of volume at a fixed number of sites. An atom's listed neighbours are only its nearest, and may leave out bonds that are over about a tenth longer. A charged defect's values depend on where its electrons go, and have the Fermi level tied to the valence band's top unless they name the conduction band. Where a strain splits either edge, dipoles and slopes take its mean, while the series takes the highest valence state and the lowest conduction one. Under biaxial strain the crystal is a film on the named plane with a free face, and under uniaxial stress a bar along the named direction with free sides, both by linear elasticity. Slopes are for the printed orientation under each equivalent plane or direction. The series takes at each sign the one that lowers the energy most, as if the defect could turn. The values hold only for the printed form and its copies under the host's symmetry. Any form on an unlike site or along an unlike bond wasn't strained, though it can lie close in energy and have slopes of the other sign.", "notes": ["By the search it can also take the charge -3 and -1, at which it wasn't strained."], "host_crystal": {"space_group": "P6_3/m", "a_b_c_Å": {"HSE06": [7.598, 7.598, 2.903], "DD-r²SCAN": [7.566, 7.566, 2.892], "r²SCAN": [7.605, 7.605, 2.906]}, "volume_per_atom_Å3": {"HSE06": 10.36, "DD-r²SCAN": 10.24, "r²SCAN": 10.4}, "bulk_modulus_GPa": {"HSE06": 257, "DD-r²SCAN": 269, "r²SCAN": 254}, "elastic_constants_in_HSE06_GPa": {"C11": 439, "C12": 199, "C13": 116, "C33": 571, "C44": 109, "C66": 120}, "band_gap_eV": {"HSE06": 5.78, "DD-r²SCAN": 7.01, "r²SCAN": 4.99}, "gap_under_pressure_meV_per_GPa": {"HSE06": 13.8, "DD-r²SCAN": 14.1, "r²SCAN": 14.4}, "dipole_to_add_per_unit_charge_for_the_conduction_band_in_HSE06_eV": [-4.3, -4.3, 21.1, 0.0, 0.0, 0.0]}, "states": [{"charge": 1, "net_spin_μB": 0, "structure_in_HSE06": {"point_group_within_0.1_Å": "1", "in_words": "One H lies between the sites, with 1 O at 0.97 Å. One O lies between the sites, with 1 H at 0.97 Å and 1 N at 1.45 Å.", "nearest_atoms_Å": ["H 0.29 -0.02 0.39", "O -0.29 0.02 -0.39", "N -1.04 -1.22 -0.34"]}, "Bader_charges_and_volumes_in_HSE06": "H +0.60 e and 2.0 Å³; O -0.79 e and 11.0 Å³; the perfect host's N -2.39 e and 15.7 Å³; the perfect host's Si +3.19 e and 3.2 Å³", "elastic_dipole_eV": {"HSE06": [5.4, 7.0, 3.5, 0.3, -0.1, -2.6], "DD-r²SCAN": [5.6, 7.1, 3.4, 0.2, -0.1, -2.9], "r²SCAN": [5.6, 6.8, 3.6, 0.2, -0.1, -2.8]}, "relaxation_volume_Å3": {"HSE06": 3.4, "DD-r²SCAN": 3.3, "r²SCAN": 3.4}, "relaxation_volume_with_the_Fermi_level_at_the_conduction_band_Å3": {"HSE06": 5.6, "DD-r²SCAN": 5.5, "r²SCAN": 5.7}, "slopes_of_the_formation_energy": {"meV_per_%_of_biaxial_strain": {"(0 0 1)": {"HSE06": -110, "DD-r²SCAN": -114, "r²SCAN": -110}}, "meV_per_%_of_strain_under_uniaxial_stress": {"[1 0 0]": {"HSE06": -20, "DD-r²SCAN": -22, "r²SCAN": -23}, "[1 1 0]": {"HSE06": -5, "DD-r²SCAN": -2, "r²SCAN": -2}, "[0 1 0]": {"HSE06": -70, "DD-r²SCAN": -74, "r²SCAN": -71}}}}], "agreement_of_the_methods": "Each of the defect's volumes and slopes has 3 methods. Of the 5 that aren't close to zero, they agree on every sign, and their range is a median 5% of the largest size.", "series_in_HSE06": {"hydrostatic_pressure": {"volume_change_%": [-1.5, 0.0, 1.5], "pressure_GPa": [3.96, 0.0, -3.74], "band_gap_eV": [5.837, 5.784, 5.731], "charge_+1": {"change_in_formation_energy_meV": [81, 0, -81], "the_same_at_the_conduction_band_meV": [134, 0, -134], "mean_distance_from_H_to_its_1_nearest_O_Å": [0.975, 0.975, 0.975], "mean_distance_from_O_to_its_1_nearest_H_Å": [0.975, 0.975, 0.975]}}, "biaxial_strain_on_(0 0 1)": {"strain_%": [-2.0, -1.0, 0.0, 1.0, 2.0], "stress_GPa": [-12.24, -6.02, 0.0, 5.8, 11.34], "volume_change_per_unit_strain": 1.59, "band_gap_eV": [5.433, 5.61, 5.784, 5.918, 5.763], "rise_of_the_valence_top_beyond_its_mean_slope_meV": [2, 1, 0, 1, 4], "charge_+1": {"change_in_formation_energy_meV": [227, 112, 0, -110, -215], "the_same_at_the_conduction_band_meV": [-124, -62, 0, 25, -236], "mean_distance_from_H_to_its_1_nearest_O_Å": [0.975, 0.975, 0.975, 0.975, 0.975], "mean_distance_from_O_to_its_1_nearest_H_Å": [0.975, 0.975, 0.975, 0.975, 0.975]}}, "uniaxial_stress_along_[1 0 0]_unless_another_is_named": {"strain_%": [-1.0, 0.0, 1.0], "stress_GPa": [-3.38, 0.0, 3.43], "volume_change_per_unit_strain": 0.46, "band_gap_eV": [5.732, 5.784, 5.831], "charge_+1": {"direction": ["[1 1 0]", null, "[0 1 0]"], "change_in_formation_energy_meV": [11, 0, -67], "the_same_at_the_conduction_band_meV": [-41, 0, -19], "mean_distance_from_H_to_its_1_nearest_O_Å": [0.975, 0.975, 0.975], "mean_distance_from_O_to_its_1_nearest_H_Å": [0.975, 0.975, 0.975]}}}, "run_times": ["HSE06 relaxation and search for lower states of the perfect supercell, in the DFT code (168 atoms): 25 s on one H200.", "HSE06 relaxation and search for lower states, in the DFT code (170 atoms): 27 s on one H200.", "HSE06 relaxations and searches for lower states under strain of the perfect supercell, in the DFT code, 3 runs (168 atoms): 36 to 72 s each on one H200.", "HSE06 relaxations and searches for lower states under strain of the perfect supercell, in the DFT code (168 atoms): 38 s on one H100.", "HSE06 relaxations and searches for lower states under strain, in the DFT code (170 atoms): 137 s on one H200.", "DD-r²SCAN relaxation and search for lower states of the perfect supercell, in the DFT code (168 atoms): 33 s on one H100.", "DD-r²SCAN relaxation and search for lower states, in the DFT code (170 atoms): 35 s on one H200.", "r²SCAN relaxation and search for lower states of the perfect supercell, in the DFT code (168 atoms): 95 s on 8 vCPUs (AMD EPYC).", "r²SCAN relaxation and search for lower states, in the DFT code (170 atoms): 171 s on 8 vCPUs (AMD EPYC)."]}